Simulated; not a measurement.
{"series": "The Σ31 (7-32)[11-2] symmetric tilt boundary in CsCl type crystals", "what_changes": "the crystal", "about": "These values are gathered from the members' own records, and the series may have further members that aren't given here. A pair of members is compared in the methods that have both. The methods disagree on it if two put it in opposite orders, each by more than any stated margin, and it's otherwise too close to tell if one is within that margin. Signs are counted likewise. A percentage is null where the mean size is within the margin. Agreement between methods doesn't show that they're right.", "quantities": [{"quantity": "the boundary's energy, in J/m²", "methods_and_checks": [{"for": ["CoAl"], "about": "DFT at 0 K in the DFT code, on the lowest form that a search with potentials found, but for any that was set aside. The boundary has the crystal's own composition. The parted faces keep the boundary's repeat, with no larger reconstruction, and may keep part of the boundary. A larger repeat or a further search may find a weaker cut. Our energies of conducting compounds' boundaries have no lab check, as we found no usable measurement."}, {"for": ["IrAl", "NiAl", "RhAl", "RuAl"], "about": "DFT at 0 K in the DFT code, on the lowest form that a search with potentials found, but for any that was set aside. r²SCAN relaxed it, and PBEsol and RPBE are single points, scaled to their own bulk volumes. The boundary has the crystal's own composition. The parted faces keep the boundary's repeat, with no larger reconstruction, and may keep part of the boundary. A larger repeat or a further search may find a weaker cut. Our energies of conducting compounds' boundaries have no lab check, as we found no usable measurement."}], "members": [{"member": "CoAl"}, {"member": "IrAl", "r²SCAN": 1.571, "PBEsol": 1.526, "RPBE": 1.333}, {"member": "NiAl", "note": "Few or none of the search's random starts led straight to this form, so a lower one may well exist. ", "r²SCAN": 1.281, "PBEsol": 1.167, "RPBE": 1.055}, {"member": "RhAl", "r²SCAN": 1.636, "PBEsol": 1.596, "RPBE": 1.385}, {"member": "RuAl", "r²SCAN": 1.788, "PBEsol": 1.749, "RPBE": 1.572}]}, {"quantity": "the work of separation, in J/m²", "methods_and_checks": [{"for": ["CoAl"], "about": "DFT at 0 K in the DFT code, on the lowest form that a search with potentials found, but for any that was set aside. The boundary has the crystal's own composition. The parted faces keep the boundary's repeat, with no larger reconstruction, and may keep part of the boundary. A larger repeat or a further search may find a weaker cut. Our energies of conducting compounds' boundaries have no lab check, as we found no usable measurement."}, {"for": ["IrAl", "NiAl", "RhAl", "RuAl"], "about": "DFT at 0 K in the DFT code, on the lowest form that a search with potentials found, but for any that was set aside. r²SCAN relaxed it, and PBEsol and RPBE are single points, scaled to their own bulk volumes. The boundary has the crystal's own composition. The parted faces keep the boundary's repeat, with no larger reconstruction, and may keep part of the boundary. A larger repeat or a further search may find a weaker cut. Our energies of conducting compounds' boundaries have no lab check, as we found no usable measurement."}], "members": [{"member": "CoAl"}, {"member": "IrAl", "r²SCAN": 3.44, "PBEsol": 3.64, "RPBE": 2.83}, {"member": "NiAl", "note": "Few or none of the search's random starts led straight to this form, so a lower one may well exist. ", "r²SCAN": 3.48, "PBEsol": 3.66, "RPBE": 2.81}, {"member": "RhAl", "r²SCAN": 3.18, "PBEsol": 3.4, "RPBE": 2.59}, {"member": "RuAl", "r²SCAN": 3.67, "PBEsol": 4.07, "RPBE": 3.2}]}, {"quantity": "the excess volume, in Å³/Å²", "methods_and_checks": [{"for": ["CoAl"], "about": "DFT at 0 K in the DFT code, on the lowest form that a search with potentials found, but for any that was set aside. The boundary has the crystal's own composition. The parted faces keep the boundary's repeat, with no larger reconstruction, and may keep part of the boundary. A larger repeat or a further search may find a weaker cut. Our energies of conducting compounds' boundaries have no lab check, as we found no usable measurement."}, {"for": ["IrAl", "NiAl", "RhAl", "RuAl"], "about": "DFT at 0 K in the DFT code, on the lowest form that a search with potentials found, but for any that was set aside. r²SCAN relaxed it, and PBEsol and RPBE are single points, scaled to their own bulk volumes. The boundary has the crystal's own composition. The parted faces keep the boundary's repeat, with no larger reconstruction, and may keep part of the boundary. A larger repeat or a further search may find a weaker cut. Our energies of conducting compounds' boundaries have no lab check, as we found no usable measurement."}], "members": [{"member": "CoAl"}, {"member": "IrAl", "r²SCAN": 0.5}, {"member": "NiAl", "note": "Few or none of the search's random starts led straight to this form, so a lower one may well exist. ", "r²SCAN": 0.34}, {"member": "RhAl", "r²SCAN": 0.43}, {"member": "RuAl", "r²SCAN": 0.31}]}]}